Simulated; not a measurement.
{"formula": "Y3PtZn3Si2", "space_group": "P-62m", "property": "plasma frequency and Fermi velocity", "method": {"name": "r²SCAN", "program": "The DFT code and BoltzTraP2 26.3.1", "known_error": "In our tests on 28 metals, its plasma frequencies missed the measured ones by 13% in the median and were mostly too high, most of all in the magnets Fe and FeSn, at 1.7 and 2.6 times the measured."}, "notes": ["BoltzTraP2 interpolated the bands from 126 irreducible k-points. The sums over the Fermi surface are at 300 K, without spin–orbit coupling. The plasma frequency is Drude's, unscreened. All electrons are taken to have one mean free path λ, which isn't calculated. Correlations that make electrons heavier are left out."], "values": {"plasma_frequency_eV": 2.78, "rms_fermi_velocity_1e5_m_per_s": 3.57, "resistivity_times_mean_free_path_1e-16_ohm_m2": 25.9, "lowest_plasma_frequency_eV": 2.72, "highest_plasma_frequency_eV": 2.9, "resistivity_times_mean_free_path_along_best_axis_1e-16_ohm_m2": 25.8, "resistivity_times_mean_free_path_along_worst_axis_1e-16_ohm_m2": 26.2}, "structure": {"cell": {"a": 6.885, "c": 4.216}, "sites": [["Y", "3f", 0.4146, 0, 0], ["Pt", "1a", 0, 0, 0], ["Zn", "3g", 0.7601, 0, 0.5], ["Si", "2d", "1/3", "2/3", 0.5]], "relaxed_in": "r²SCAN", "starting_structure": "a guess, made by putting other elements into another crystal's structure, and relaxing or resizing it with learned potentials"}, "ground_state": {"method": "r²SCAN", "program": "dft", "energy_above_hull_meV_per_atom": 3, "magnetic_order": "none"}, "notes_on_the_results": {"notes": ["The plasma frequency is 2.72 eV in the ab plane and 2.90 along c, with a root mean square of 2.78. On their own k-mesh, these sums have 0.44 states per eV and atom at the Fermi level.", "The resistivity times λ is 25.8 × 10⁻¹⁶ Ω m² in the ab plane and 26.2 along c, with a harmonic mean of 25.9."]}, "run_times": {"this_property": ["r²SCAN single point with band energies (9 atoms, 360 k-points, bands at 48 k-points): 20 s on 4 vCPUs (AMD EPYC).", "r²SCAN single point with band energies, 2 runs (9 atoms, 360 k-points): 10 s (bands at 126 k-points) and 14 s (bands at 320 k-points) on 16 vCPUs (AMD EPYC).", "BoltzTraP2, band interpolation and Boltzmann transport, 2 runs (9 atoms, 5 bands): 4 s (48 irreducible k-points) and 4 s (126 irreducible k-points) on 4 vCPUs (Intel Xeon).", "Together these used 8.3 vCPU-minutes."]}}